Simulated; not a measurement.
{"formula": "Sc6CrO12", "space_group": "R-3", "property": "Bader charges", "method": {"name": "r²SCAN, with Bader's analysis of the density", "program": "our DFT code", "known_error": "In our tests on over 100 crystals, our DFT code's and VASP's mean charges of an element differed by 0.01 e in the median, and by about 0.3 e at most, in perchlorates, where our DFT code's match a calculation with all the electrons."}, "notes": ["Sites are numbered by element in the order of the structure's list, and are given only where an element's atoms differ by 0.05 e or more.", "A Bader charge is not an oxidation state: in a salt it's usually smaller, and in an alloy it also counts how the atoms share the space.", "Our own script averages the atoms' charges, and gives any maximum of the density on a bond between two like atoms of a non-metal or metalloid to those atoms."], "structure": {"cell": {"a": 9.105, "c": 8.683}, "sites": [["Sc", "18f", 0.0392, 0.2549, 0.6417], ["Cr", "3a", 0, 0, 0], ["O", "18f", 0.0321, 0.1821, 0.8837], ["O", "18f", 0.0272, 0.2198, 0.3967]], "relaxed_in": "r²SCAN", "starting_structure": "a guess, made by putting other elements into a known structure and scaling its cell"}, "values": {"mean_charges_e": {"Sc": 2.11, "Cr": 2.33, "O": -1.25}, "charges_of_unlike_sites_e": {"O1": -1.15, "O2": -1.34}, "mean_basin_volumes_Å3": {"Sc": 8.4, "Cr": 6.0, "O": 12.6}}, "ground_state": {"method": "r²SCAN", "program": "our DFT code", "energy_above_hull_meV_per_atom": 89, "magnetic_order": "none"}, "notes_on_the_results": {"notes": ["The remaining notes are on the crystal's structure and ground state.", "At its size, the gap in r²SCAN is typically 20 to 40% too narrow, by our tests, and can be under half the real one."]}, "run_times": {"this_property": ["Our DFT code, r²SCAN single point with Bader charges (19 atoms, 176 k-points): 27 s on 4 vCPUs (AMD EPYC)."]}}